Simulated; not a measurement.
{"material": "P6₃mc CdS(0001)A on R-3c Cr₂O₃(0001)", "family": "junctions of semiconductors and insulators", "design": {"substrate": "Cr2O3", "film": "CdS", "fit": 1}, "method": "One abrupt interface between two stoichiometric slabs in vacuum, at 0 K, with the film strained to the substrate. Indices are on the axes of each space group's standard setting. Each crystal was relaxed beforehand in r²SCAN+rVV10 in VASP. The learned potential PET-MAD ranked its faces and endings, and with D3 chose the arrangement, and but for magnetic metals and some other magnets set the film's thinning and inner displacements and each slab's far face, which DFT holds as they are. r²SCAN+rVV10 in our DFT code (PAW, 480 eV, dipole correction) relaxed up to 6 Å on each side of the interface, and the same atoms of each slab alone, for up to three pairs of endings. The values are those of the pair with the highest work of separation less the cost of its two cuts, which is the potential's less what the bare slabs gain in DFT. Band edges are those of the unstrained bulk crystals in HSE06, plus any spin–orbit shift from r²SCAN in VASP, lined up by the atoms' potentials in each slab's middle, and followed to the interface along any field there.", "check_against_measurements": {"summary": "The valence offsets were compared with published measurements on 103 pairs, whatever face was measured, and the conduction offsets on 40, many of them derived from measured gaps. They were 0.91 and 0.93 eV off (root mean square). Half of the valence offsets were within 0.38 eV, but 19 missed by over 1 eV, and the worst by 3.9 eV. Sorted afterwards, those with a face that is said to be made neutral by a partly filled plane, or with a warning of a field, did no better than predicting no change, and those with a gap of over 6 eV were about 1.2 eV off. The work and the dipole are unchecked. About a fifth of the library was added after this comparison: most of its magnets, ordered alloys and semimetals, every crystal of over 24 atoms, and those with Pr, Nd or a noble gas.", "properties": {"valence offset": {"bar": "missed, with a mean error in a change of 0.92 eV, against a bar of 0.35 and 1.76 for predicting no change", "least_change_taken_as_resolved": "0.95 eV"}, "conduction offset": {"bar": "missed, with a mean error in a change of 0.70 eV, against a bar of 0.35 and 1.42 for predicting no change", "least_change_taken_as_resolved": "0.95 eV"}}}, "known_limit": "Our DFT code often warns that a k-mesh, which is shifted off Γ, lacks the crystal's symmetry. For 107 bulk crystals with that warning, the HSE06 gaps were within 0.1 eV of VASP's. Its effect on the slabs is untested.", "warnings": ["HSE06 can miss a magnet's gap by over 1 eV. It makes those of iron(III)'s and chromium(III)'s oxides too wide, and those of manganese(II)'s compounds too narrow.", "Nothing tests how far the two crystals would react in time, or whether this interface could be grown. Other faces, endings or oxygen contents can give very different values."], "caution": "Some of these results are doubtful; see the notes after them.", "substrate": {"formula": "Cr2O3", "space_group": "R-3c", "lattice_lengths_A": [4.943, 4.943, 13.626], "face": "(0001)", "cells_in_the_ending": 1, "outer_planes_before_relaxing": "Cr, O₃ at 0.9 Å, Cr at 1.9 Å, Cr at 2.3 Å", "on_the_relaxed_bare_face": "each element's outermost atom lies at a depth of 0.0 Å for Cr and 0.4 Å for O", "space_group_note": "The group is that without the spins. The cell was relaxed in a magnetic order of lower symmetry.", "hse06_gap_eV": 4.54, "r2scan_rvv10_gap_without_spin_orbit_coupling_eV": 2.59, "spin_orbit_coupling_included": false, "bare_ionisation_energy_eV": 6.23, "bare_electron_affinity_eV": 1.69}, "film": {"formula": "CdS", "space_group": "P6_3mc", "lattice_lengths_A": [4.149, 4.149, 6.761], "face": "(0001)A", "cells_in_the_ending": 4, "outer_planes_before_relaxing": "Cd₃, S₄ at 0.8 Å", "on_the_relaxed_bare_face": "each element's outermost atom lies at a depth of 0.0 Å for Cd and 0.0 Å for S", "note": "The lattice lengths are the unstrained crystal's, and the bare levels the strained film's.", "hse06_gap_eV": 2.19, "r2scan_rvv10_gap_without_spin_orbit_coupling_eV": 1.59, "spin_orbit_coupling_included": true, "bare_ionisation_energy_eV": 6.24, "bare_electron_affinity_eV": 4.05}, "fit": "4 cells of CdS(0001)A on 3 of Cr₂O₃(0001), with [2-1-10] along [10-10], in 63.5 Å² and 176 atoms; the film is strained by +3.2% and +3.2% in the plane and −3.1% along its normal", "values": {"valence_offset_eV": 0.76, "conduction_offset_eV": -1.6, "work_of_separation_J_per_m2": 0.8, "shortest_distance_across_A": 2.34, "interface_dipole_eV": 0.77, "alignment": "straddling (type I), with the lower conduction edge in CdS and the higher valence edge in CdS"}, "standard_errors": {}, "definitions": {"valence_offset_eV": "The film's valence edge less the substrate's.", "conduction_offset_eV": "The film's conduction edge less the substrate's.", "work_of_separation_J_per_m2": "The energy to part the interface into two relaxed slabs, with the film still strained.", "shortest_distance_across_A": "The shortest distance between an atom of the substrate and one of the film.", "interface_dipole_eV": "How far joining raises the film's levels against the substrate's, from where a common vacuum level puts them."}, "search": ["the learned potential PET-MAD, with D3's dispersion, relaxed 32 placings of 2 pairs of endings, and has a work of separation of 1.10 J/m² for this one", "Cr₂O₃ ends, before relaxing and in one cell of its face, in Cr, O₃ at 0.9 Å, Cr at 1.9 Å, Cr at 2.3 Å", "CdS(0001)A is made neutral by a partly filled outer plane, and ends, before relaxing and in 4 cells of its face, in Cd₃, S₄ at 0.8 Å", "the potential has no spin, and was given Ga in place of Cr"], "other_endings": ["in the same DFT with CdS ending in S, Cd₄ at 2.5 Å, which ranks 0.44 J/m² behind: valence offset +0.72 eV, conduction offset −1.63 eV, dipole +1.12 eV and work of separation 0.47 J/m², with a bare ionisation energy of 6.63 eV for CdS and S–Cr nearest across (its joined cell's furthest atom, of S, moved 2.78 Å; less sure, for a field in a slab, next to no gap in the joined cell, states deep in a bare slab's gap, a rearranged joined cell and a rearranged bare slab)"], "bonding": "shortest distance across 2.34 Å (S–Cr, the film's atom first); contacts within 1.17 times their covalent radii and 0.7 Å of both atoms' shortest: S–Cr 4.7 per nm² at 2.34–2.37 Å, Cd–O 4.7 per nm² at 2.40–2.44 Å, Cd–Cr 1.6 per nm² at 3.03 Å", "magnetism": ["bulk Cr₂O₃ is antiferromagnetic, with 2.8 µB on Cr, which came lowest from 10 collinear starts in VASP's r²SCAN before it was relaxed, by 23 meV for each magnetic atom; longer and non-collinear orders weren't tried, and the real crystal's may differ", "in our DFT code's spheres, which differ from VASP's, its magnetic atoms nearest the interface have 2.1 µB on Cr, against 2.1 µB on Cr at the bare face; inside the slab they have 2.3 to 2.4 µB on Cr", "Cr₂O₃'s cells are counted as magnetic ones, and its slab's moments needn't cancel", "with spins started as in the bulk, the joined cell has 0.1 µB, and its parts 0.0"], "moments_of_the_structures_atoms_bohr_magnetons": [2.08, -0.05, -0.05, -0.05, -2.23, 2.36, 0.0, 0.0, 0.0, -2.3, 2.3, 0.0, 0.0, 0.0, -2.33, 2.36, 0.0, 0.0, 0.0, -2.34, 2.34, 0.0, -0.0, 0.0, -2.34, 2.34, 0.0, 0.0, -0.0, -2.34, 2.33, 0.0, 0.0, 0.0, -2.34, 2.32, 0.02, -0.0, 0.0, -2.12, 2.08, -0.05, -0.05, -0.05, -2.23, 2.36, 0.0, 0.0, 0.0, -2.3, 2.3, 0.0, 0.0, 0.0, -2.33, 2.36, 0.0, 0.0, 0.0, -2.34, 2.34, 0.0, 0.0, -0.0, -2.34, 2.34, 0.0, -0.0, 0.0, -2.31, 2.33, 0.01, 0.0, 0.0, -2.37, 2.21, 0.01, 0.02, -0.0, -2.11, 2.08, -0.05, -0.05, -0.05, -2.23, 2.36, 0.0, 0.0, 0.0, -2.3, 2.3, 0.0, 0.0, 0.0, -2.33, 2.36, 0.0, 0.0, 0.0, -2.34, 2.34, -0.0, 0.0, 0.0, -2.34, 2.34, -0.0, 0.0, 0.0, -2.33, 2.33, 0.0, 0.0, 0.0, -2.36, 2.27, -0.0, 0.01, 0.02, -2.14, 0.0, 0.0, 0.0, -0.0, 0.0, 0.0, 0.0, 0.0, 0.0, 0.0, -0.0, -0.0, -0.0, -0.0, -0.0, -0.0, -0.0, -0.0, -0.0, -0.0, -0.0, -0.0, -0.0, -0.0, -0.0, -0.0, -0.0, -0.0, -0.0, -0.0, -0.0, -0.0, -0.0, -0.0, -0.0, -0.0, -0.0, -0.0, -0.0, -0.0, -0.0, -0.0, -0.0, -0.0, -0.01, -0.0, -0.0, -0.0, -0.01, -0.0, -0.01, -0.01, -0.01, -0.01, -0.01, -0.01], "structure": {"cell_A": [[0.0, 8.562, 0.0], [-7.415, -4.281, 0.0], [0.0, 0.0, 53.76]], "symbols": "Cr O O O Cr Cr O O O Cr Cr O O O Cr Cr O O O Cr Cr O O O Cr Cr O O O Cr Cr O O O Cr Cr O O O Cr Cr O O O Cr Cr O O O Cr Cr O O O Cr Cr O O O Cr Cr O O O Cr Cr O O O Cr Cr O O O Cr Cr O O O Cr Cr O O O Cr Cr O O O Cr Cr O O O Cr Cr O O O Cr Cr O O O Cr Cr O O O Cr Cr O O O Cr Cr O O O Cr Cd S S S S Cd Cd Cd Cd S S S S Cd Cd Cd Cd S S S S Cd Cd Cd Cd S S S S Cd Cd Cd Cd S S S S Cd Cd Cd Cd S S S S Cd Cd Cd Cd S S S S Cd Cd Cd", "substrate_atoms": 120, "positions_from_the_learned_potential_A": [[-4.94, 2.85, 7.3], [-3.18, 2.92, 7.46], [-0.83, 1.3, 7.46], [-5.88, 4.35, 7.46], [-2.47, 1.43, 8.37], [-2.47, 4.28, 8.72], [-1.71, 2.75, 9.72], [-1.7, 0.11, 9.72], [-4.0, 1.42, 9.72], [-4.94, 2.85, 10.57], [-2.47, 1.43, 11.15], [-5.7, 1.54, 11.99], [-5.7, 4.17, 11.99], [-3.42, 2.85, 11.99], [-2.47, 4.28, 12.93], [-4.94, 2.85, 13.31], [-4.18, 1.32, 14.26], [-1.71, 2.96, 14.26], [-3.99, 4.28, 14.26], [-2.47, 1.43, 15.21], [-2.47, 4.28, 15.58], [-3.23, 0.11, 16.53], [-3.23, 2.74, 16.53], [-0.95, 1.43, 16.53], [-4.94, 2.85, 17.48], [-2.47, 1.43, 17.85], [-4.18, 4.17, 18.8], [-4.18, 1.54, 18.8], [-6.46, 2.85, 18.8], [-2.47, 4.28, 19.64], [-4.94, 2.86, 20.23], [-3.22, 2.98, 21.06], [-0.76, 1.3, 21.1], [-5.91, 4.29, 21.1], [-2.47, 1.42, 21.97], [-2.47, 4.29, 22.45], [-1.74, 2.77, 23.34], [-1.7, 0.06, 23.39], [-3.96, 1.35, 23.18], [-4.82, 2.78, 23.86], [-0.0, 2.85, 7.3], [-5.66, -1.37, 7.46], [-3.3, 5.58, 7.46], [-0.94, 4.35, 7.46], [-4.94, -2.85, 8.37], [-4.94, 0.0, 8.72], [-4.18, -1.53, 9.72], [-4.17, 4.39, 9.72], [-6.47, -2.86, 9.72], [-0.0, 2.85, 10.57], [-4.94, -2.85, 11.15], [-0.76, 1.54, 11.99], [-0.76, 4.17, 11.99], [-5.89, -1.43, 11.99], [-4.94, -0.0, 12.93], [-0.0, 2.85, 13.31], [-6.65, -2.96, 14.26], [-4.18, -1.32, 14.26], [-6.46, -0.0, 14.26], [-4.94, 5.71, 15.21], [-4.94, -0.0, 15.58], [-5.7, 4.39, 16.53], [-5.7, -1.54, 16.53], [-3.42, 5.71, 16.53], [-0.0, 2.85, 17.48], [-4.94, 5.71, 17.85], [-6.65, -0.11, 18.8], [-6.65, -2.74, 18.8], [-1.52, 2.85, 18.8], [-4.94, 0.0, 19.6], [-0.01, 2.85, 20.23], [-5.71, -1.33, 21.03], [-3.23, 5.58, 21.08], [-0.96, 4.29, 21.07], [-4.96, -2.85, 21.99], [-4.94, 0.0, 22.34], [-4.29, -1.51, 23.24], [-4.15, 4.41, 23.36], [-6.52, -2.85, 23.37], [-7.39, -1.29, 23.81], [-2.47, -1.43, 7.3], [-0.71, 7.2, 7.46], [-5.77, 1.3, 7.46], [-3.41, 0.07, 7.46], [-0.0, 5.71, 8.37], [-0.0, 0.0, 8.72], [-6.66, 2.75, 9.72], [-6.65, 0.11, 9.72], [-1.53, 5.7, 9.72], [-2.47, -1.43, 10.57], [-0.0, 5.71, 11.15], [-3.23, 5.82, 11.99], [-3.23, -0.11, 11.99], [-0.95, 7.13, 11.99], [-0.0, 8.56, 12.93], [-2.47, 7.13, 13.31], [-1.71, 5.6, 14.26], [-6.65, 2.96, 14.26], [-1.52, -0.0, 14.26], [-0.0, 5.71, 15.21], [-0.0, 8.56, 15.58], [-0.76, 4.39, 16.53], [-0.76, 7.02, 16.53], [-5.89, 1.43, 16.53], [-2.47, 7.13, 17.48], [-0.0, 5.71, 17.85], [-1.71, -0.11, 18.8], [-1.71, 5.82, 18.8], [-3.99, -1.43, 18.8], [-7.41, -4.28, 19.64], [-2.47, 7.12, 20.23], [-0.75, 7.26, 21.09], [-5.72, 1.32, 21.01], [-3.41, 0.0, 21.01], [-7.4, 1.44, 21.97], [-0.01, 8.55, 22.49], [-6.61, 2.78, 23.38], [-6.58, 0.2, 23.23], [-1.52, 5.68, 23.34], [-2.6, -1.48, 23.87], [-2.52, 4.47, 46.46], [-3.7, 2.43, 45.59], [-3.7, -2.05, 45.59], [-0.05, 0.19, 45.78], [-0.16, 4.47, 45.6], [-4.99, 0.19, 45.07], [-5.21, 4.47, 44.75], [-1.17, 6.8, 44.75], [-1.17, 2.14, 44.76], [-4.99, 0.19, 42.47], [-4.99, 4.47, 42.24], [-1.27, 6.62, 42.24], [-1.27, 2.33, 42.24], [-3.75, 2.33, 41.62], [-3.75, -1.95, 41.62], [-0.04, 0.19, 41.62], [-0.04, 4.47, 41.62], [-3.75, 2.33, 39.06], [-3.75, -1.95, 39.06], [-0.04, 0.19, 39.06], [-0.04, 4.47, 39.06], [-4.99, 0.19, 38.34], [-4.99, 4.47, 38.34], [-1.28, 6.61, 38.34], [-1.28, 2.33, 38.34], [-4.99, 0.19, 35.79], [-4.99, 4.47, 35.79], [-1.28, 6.61, 35.79], [-1.28, 2.33, 35.79], [-3.75, 2.33, 35.07], [-3.75, -1.95, 35.07], [-0.04, 0.19, 35.07], [-0.04, 4.47, 35.07], [-3.75, 2.33, 32.51], [-3.75, -1.95, 32.51], [-0.04, 0.19, 32.51], [-0.04, 4.47, 32.51], [-4.99, 0.19, 31.79], [-4.99, 4.47, 31.79], [-1.28, 6.61, 31.79], [-1.28, 2.33, 31.79], [-4.99, 0.25, 29.23], [-4.97, 4.68, 29.25], [-1.17, 6.52, 29.26], [-1.42, 2.25, 29.25], [-3.89, 2.51, 28.51], [-3.61, -1.77, 28.52], [-0.03, 0.17, 28.58], [-0.05, 4.29, 28.59], [-4.31, 2.16, 26.03], [-3.04, 6.42, 26.05], [-7.39, 4.19, 26.1], [-7.38, -0.8, 26.06], [-5.25, 5.5, 25.31], [-0.05, 5.92, 25.26], [-2.05, 1.36, 25.32]], "relaxed_positions_A": [[-4.94, 2.85, 7.3], [-3.18, 2.92, 7.46], [-0.83, 1.3, 7.46], [-5.88, 4.35, 7.46], [-2.47, 1.43, 8.37], [-2.47, 4.28, 8.72], [-1.71, 2.75, 9.72], [-1.7, 0.11, 9.72], [-4.0, 1.42, 9.72], [-4.94, 2.85, 10.57], [-2.47, 1.43, 11.15], [-5.7, 1.54, 11.99], [-5.7, 4.17, 11.99], [-3.42, 2.85, 11.99], [-2.47, 4.28, 12.93], [-4.94, 2.85, 13.31], [-4.18, 1.32, 14.26], [-1.71, 2.96, 14.26], [-3.99, 4.28, 14.26], [-2.47, 1.43, 15.21], [-2.47, 4.28, 15.58], [-3.23, 0.11, 16.53], [-3.23, 2.74, 16.53], [-0.95, 1.43, 16.53], [-4.94, 2.85, 17.48], [-2.47, 1.43, 17.85], [-4.18, 4.17, 18.8], [-4.18, 1.54, 18.8], [-6.46, 2.85, 18.8], [-2.47, 4.28, 19.75], [-4.94, 2.86, 20.11], [-3.22, 2.96, 21.08], [-0.76, 1.32, 21.06], [-5.89, 4.29, 21.06], [-2.46, 1.42, 22.06], [-2.48, 4.29, 22.36], [-1.71, 2.75, 23.34], [-1.69, 0.06, 23.31], [-4.0, 1.35, 23.24], [-4.84, 2.78, 23.95], [-0.0, 2.85, 7.3], [-5.66, -1.37, 7.46], [-3.3, 5.58, 7.46], [-0.94, 4.35, 7.46], [-4.94, -2.85, 8.37], [-4.94, 0.0, 8.72], [-4.18, -1.53, 9.72], [-4.17, 4.39, 9.72], [-6.47, -2.86, 9.72], [-0.0, 2.85, 10.57], [-4.94, -2.85, 11.15], [-0.76, 1.54, 11.99], [-0.76, 4.17, 11.99], [-5.89, -1.43, 11.99], [-4.94, 0.0, 12.93], [0.0, 2.85, 13.31], [-6.65, -2.96, 14.26], [-4.18, -1.32, 14.26], [-6.46, 0.0, 14.26], [-4.94, 5.71, 15.21], [-4.94, 0.0, 15.58], [-5.7, 4.39, 16.53], [-5.7, -1.54, 16.53], [-3.42, 5.71, 16.53], [0.0, 2.85, 17.48], [-4.94, 5.71, 17.85], [-6.65, -0.11, 18.8], [-6.65, -2.74, 18.8], [-1.52, 2.85, 18.8], [-4.94, -0.0, 19.73], [-0.0, 2.86, 20.11], [-5.71, -1.34, 21.04], [-3.25, 5.6, 21.08], [-0.94, 4.3, 21.08], [-4.96, -2.86, 22.07], [-4.94, 0.01, 22.28], [-4.26, -1.48, 23.29], [-4.19, 4.38, 23.34], [-6.53, -2.84, 23.31], [-7.4, -1.29, 23.89], [-2.47, -1.43, 7.3], [-0.71, 7.2, 7.46], [-5.77, 1.3, 7.46], [-3.41, 0.07, 7.46], [-0.0, 5.71, 8.37], [-0.0, 0.0, 8.72], [-6.66, 2.75, 9.72], [-6.65, 0.11, 9.72], [-1.53, 5.7, 9.72], [-2.47, -1.43, 10.57], [-0.0, 5.71, 11.15], [-3.23, 5.82, 11.99], [-3.23, -0.11, 11.99], [-0.95, 7.13, 11.99], [0.0, 8.56, 12.93], [-2.47, 7.13, 13.31], [-1.71, 5.6, 14.26], [-6.65, 2.96, 14.26], [-1.52, 0.0, 14.26], [0.0, 5.71, 15.21], [0.0, 8.56, 15.58], [-0.76, 4.39, 16.53], [-0.76, 7.02, 16.53], [-5.89, 1.43, 16.53], [-2.47, 7.13, 17.48], [0.0, 5.71, 17.85], [-1.71, -0.11, 18.8], [-1.71, 5.82, 18.8], [-3.99, -1.43, 18.8], [-7.41, -4.28, 19.74], [-2.47, 7.13, 20.11], [-0.76, 7.24, 21.06], [-5.73, 1.33, 21.03], [-3.4, 0.01, 21.03], [-7.41, 1.46, 22.06], [-0.0, 8.56, 22.34], [-6.61, 2.8, 23.31], [-6.57, 0.19, 23.28], [-1.52, 5.72, 23.36], [-2.59, -1.46, 23.96], [-2.52, 4.45, 46.54], [-3.69, 2.41, 45.67], [-3.69, -2.07, 45.67], [-0.04, 0.16, 45.86], [-0.16, 4.44, 45.68], [-4.99, 0.16, 45.15], [-5.21, 4.44, 44.84], [-1.17, 6.77, 44.84], [-1.17, 2.12, 44.84], [-4.98, 0.17, 42.56], [-4.99, 4.45, 42.32], [-1.27, 6.59, 42.32], [-1.27, 2.3, 42.33], [-3.75, 2.31, 41.7], [-3.75, -1.97, 41.7], [-0.04, 0.17, 41.7], [-0.04, 4.45, 41.7], [-3.75, 2.31, 39.14], [-3.75, -1.97, 39.14], [-0.04, 0.17, 39.14], [-0.04, 4.45, 39.14], [-4.98, 0.17, 38.42], [-4.98, 4.45, 38.42], [-1.28, 6.59, 38.42], [-1.28, 2.31, 38.42], [-4.98, 0.17, 35.87], [-4.98, 4.45, 35.87], [-1.27, 6.59, 35.87], [-1.27, 2.31, 35.87], [-3.75, 2.31, 35.15], [-3.75, -1.97, 35.15], [-0.04, 0.17, 35.15], [-0.04, 4.45, 35.15], [-3.75, 2.31, 32.59], [-3.75, -1.97, 32.59], [-0.04, 0.17, 32.59], [-0.04, 4.45, 32.59], [-4.98, 0.17, 31.87], [-4.98, 4.45, 31.87], [-1.28, 6.59, 31.87], [-1.28, 2.31, 31.87], [-4.98, 0.2, 29.32], [-4.98, 4.61, 29.33], [-1.18, 6.51, 29.34], [-1.39, 2.23, 29.33], [-3.87, 2.44, 28.61], [-3.64, -1.83, 28.59], [-0.04, 0.15, 28.67], [-0.04, 4.3, 28.64], [-4.18, 2.17, 26.12], [-3.14, 6.35, 26.13], [-7.4, 4.18, 26.13], [-7.38, -0.67, 26.15], [-5.32, 5.51, 25.37], [-0.04, 5.98, 25.32], [-2.01, 1.3, 25.38]], "largest_force_eV_per_A": 0.069}, "notes_on_the_results": {"warnings": ["The slab of CdS carries a field, by which its levels are put 0.30 eV higher at the interface than in its middle. The values are less sure for that.", "Alone, the slab of CdS has states deep in its gap, as a face that isn't fully reconstructed does. Its bare levels, the dipole and the work may therefore be far from a real surface's, and so may the line-up where the crystals hardly bond.", "The joined cell has next to no gap in r²SCAN, so the offsets depend on how the states there are filled.", "The joined cell has rearranged, moving an atom of Cd in CdS by 1.4 Å, and another search could end elsewhere."]}, "run_times": ["structure search with the learned potential PET-MAD and D3 (176 atoms): 483 s on 16 vCPUs (AMD EPYC).", "r²SCAN+rVV10 potentials and edges of a bulk crystal in our DFT code, 2 runs (4 to 10 atoms): 5 to 21 s each on 16 vCPUs (AMD EPYC, Intel Xeon).", "HSE06 band edges of a bulk crystal in our DFT code, 2 runs (4 to 10 atoms): 23 to 43 s each on 16 vCPUs (Intel Xeon).", "r²SCAN+rVV10 relaxation of a slab in our DFT code, 5 runs (56 to 176 atoms): 61 to 2,443 s each on 16 vCPUs (AMD EPYC, Intel Xeon).", "r²SCAN+rVV10 single point of a slab in our DFT code, 2 runs (176 atoms): 489 to 495 s each on 60 vCPUs (Intel Xeon).", "r²SCAN+rVV10 single point of a slab in our DFT code, 3 runs (56 to 120 atoms): 111 to 215 s each on 16 vCPUs (AMD EPYC, Intel Xeon)."]}